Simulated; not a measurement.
{"formula": "Sn2O(CO3)", "space_group": "P2_12_12_1", "property": "Bader charges", "method": {"name": "r²SCAN, with Bader's analysis of the density", "program": "our DFT code", "known_error": "In our tests on over 100 crystals, our DFT code's and VASP's mean charges of an element differed by 0.01 e in the median, and by about 0.3 e at most, in perchlorates, where our DFT code's match a calculation with all the electrons."}, "notes": ["A Bader charge is not an oxidation state: in a salt it's usually smaller, and in an alloy it also counts how the atoms share the space.", "Our own script averages the atoms' charges, and gives any maximum of the density on a bond between two like atoms of a non-metal or metalloid to those atoms.", "The values leave out spin–orbit coupling.", "The remaining notes are on the crystal's structure and ground state.", "The gap in r²SCAN is typically 20 to 30% too narrow, by our tests."], "structure": {"cell": {"a": 5.262, "b": 9.082, "c": 9.61}, "sites": [["Sn", "4a", 0.1719, 0.0988, 0.5003], ["Sn", "4a", 0.1907, 0.6794, 0.7091], ["C", "4a", 0.2611, 0.3567, 0.7382], ["O", "4a", 0.0193, 0.5885, 0.2129], ["O", "4a", 0.0666, 0.4412, 0.752], ["O", "4a", 0.1811, 0.697, 0.9279], ["O", "4a", 0.2327, 0.2162, 0.7499]], "relaxed_in": "r²SCAN", "starting_structure": "a guess, made by putting other elements into another crystal's structure, and relaxing or resizing it with learned potentials"}, "values": {"mean_charges_e": {"Sn": 1.44, "C": 2.34, "O": -1.31}, "mean_basin_volumes_Å3": {"Sn": 26.2, "C": 3.4, "O": 14.7}}, "ground_state": {"method": "r²SCAN", "program": "our DFT code", "energy_above_hull_meV_per_atom": 220, "magnetic_order": "none"}, "run_times": {"this_property": ["Our DFT code, r²SCAN single point with Bader charges (28 atoms, 90 k-points): 20 s on 16 vCPUs (AMD EPYC)."]}}